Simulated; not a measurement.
{"material": "I4/mmm Gd₂BiO₂(001) on R-3m KNdS₂(10-14)", "family": "metals on semiconductors and insulators", "design": {"substrate": "KNdS2", "film": "Gd2BiO2", "fit": 1}, "method": "One abrupt interface between two stoichiometric slabs in vacuum, at 0 K, with the film strained to the substrate. Indices are on the axes of each space group's standard setting. Each crystal was relaxed beforehand in r²SCAN+rVV10 in VASP. The learned potential PET-MAD ranked its faces and endings, and with D3 chose the arrangement, and but for magnetic metals and some other magnets set the film's thinning and inner displacements and each slab's far face, which DFT holds as they are. r²SCAN+rVV10 in our DFT code (PAW, 480 eV, dipole correction) relaxed up to 6 Å on each side of the interface, and the same atoms of each slab alone, for up to three pairs of endings. The values are those of the pair with the highest work of separation less the cost of its two cuts, which is the potential's less what the bare slabs gain in DFT. Band edges are those of the unstrained bulk crystals in HSE06, plus any spin–orbit shift from r²SCAN in VASP, lined up by the atoms' potentials in each slab's middle, and followed to the interface along any field there.", "check_against_measurements": {"summary": "The barriers were compared with published measurements on 249 pairs, whatever face was measured and with a pair's two barriers related by its measured gap, and were 0.45 eV off for electrons and 0.53 for holes (root mean square), with the largest misses on wide gaps. Their differences between two substrates under one metal beat predicting none, though for electrons only narrowly without the gaps of over 5 eV, but those between two metals on one substrate didn't: they were 0.44 eV off against 0.38, though 70% of those measured at 0.2 eV or more had the right sign. The works were compared with those of 62 pairs, mostly from liquid drops on ceramics or glass and then raised by 28% (the median by which the solid metals' calculated surface energies exceed their liquids' measured surface tensions), and were 0.76 J/m² too high on average, most of all on nitrides, SiC and diamond, and their differences were worse than predicting none (1.04 against 0.54 J/m²). The dipole is unchecked. Where two metals' barriers were calculated to differ by 0.65 eV or more, the measured difference was typically a third of that, so a ranking of metals is the calculation's, and may not hold in real contacts. The 25 electron barriers that were calculated at 0.6 eV or less, with 1.5 eV or more for holes, were 0.5 eV too low on average. About a fifth of the library was added after this comparison: most of its magnets, ordered alloys and semimetals, every crystal of over 24 atoms, and those with Pr, Nd or a noble gas. Eleven electron barriers with those metals, seven of them Cr's, were then 0.77 eV off, or 0.43 without Cr on BN, which was 2.2 eV too low. Three more were stopped unfinished.", "properties": {"electron barrier": {"bar": "missed, with an error in a change of substrate of 0.63 eV, against a bar of 0.40 and 1.31 for predicting no change", "least_change_taken_as_resolved": "0.65 eV"}, "hole barrier": {"bar": "missed, with an error in a change of substrate of 0.80 eV, against a bar of 0.40 and 1.71 for predicting no change", "least_change_taken_as_resolved": "0.8 eV"}}, "failed": {"a barrier's change between two metals on one substrate": "an error of 0.44 eV, against a bar of 0.40 and 0.38 for predicting no change", "work of separation": "an error in a change of 1.04 J/m², against a bar of 0.45 and 0.54 for predicting no change"}}, "known_limit": "Against measurements of liquid metals on crystals with a gap, this method's works of separation did worse than predicting no change. They are those of ideal, clean faces, and can be many times the measured ones, above all on diamond, SiC and nitrides. Where our DFT code holds a lanthanide's 4f shell in the core, it uses pslibrary's PAW files with an added f projector. That projector was set by agreement with VASP, so a repeat in VASP isn't wholly independent.", "warnings": ["The 4f electrons of Nd and Gd are held in the core, as for a trivalent atom, by pslibrary's PAW files with an added f projector that was set by agreement with VASP.", "In real KNdS₂, 4f levels can lie inside this gap, which may then be narrower, and neither code has them.", "Nothing tests how far the two crystals would react in time, or whether this interface could be grown. Other faces, endings or oxygen contents can give very different values."], "caution": "Some of these results are doubtful; see the notes after them.", "substrate": {"formula": "KNdS2", "space_group": "R-3m", "lattice_lengths_A": [4.172, 4.172, 21.868], "face": "(10-14)", "cells_in_the_ending": 1, "outer_planes_before_relaxing": "KNdS, S at 0.3 Å", "on_the_relaxed_bare_face": "each element's outermost atom lies at a depth of 0.0 Å for K, 0.0 Å for S and 0.3 Å for Nd", "hse06_gap_eV": 3.07, "r2scan_rvv10_gap_without_spin_orbit_coupling_eV": 2.53, "spin_orbit_coupling_included": true, "bare_ionisation_energy_eV": 5.38, "bare_electron_affinity_eV": 2.31}, "film": {"formula": "Gd2BiO2", "space_group": "I4/mmm", "lattice_lengths_A": [3.882, 3.882, 13.511], "face": "(001)", "cells_in_the_ending": 1, "outer_planes_before_relaxing": "Gd, O₂ at 1.1 Å, Gd at 2.3 Å", "on_the_relaxed_bare_face": "each element's outermost atom lies at a depth of 0.0 Å for Gd, 1.0 Å for O and 4.4 Å for Bi", "note": "The lattice lengths are the unstrained crystal's, and the bare levels the strained film's.", "bare_work_function_eV": 4.08}, "fit": "5 cells of Gd₂BiO₂(001) on 2 of KNdS₂(10-14), with [120] along [1-210], in 72.9 Å² and 98 atoms; the film is strained by +0.7% and −3.9% in the plane and +1.0% along its normal", "values": {"electron_barrier_eV": 0.28, "hole_barrier_eV": 2.79, "work_of_separation_J_per_m2": 0.9, "shortest_distance_across_A": 2.91, "interface_dipole_eV": 1.49}, "standard_errors": {"electron_barrier_eV": 0.2, "hole_barrier_eV": 0.2, "interface_dipole_eV": 0.2}, "definitions": {"electron_barrier_eV": "The substrate's conduction edge less the Fermi level.", "hole_barrier_eV": "The Fermi level less the substrate's valence edge.", "work_of_separation_J_per_m2": "The energy to part the interface into two relaxed slabs, with the film still strained.", "shortest_distance_across_A": "The shortest distance between an atom of the substrate and one of the film.", "interface_dipole_eV": "How far joining raises the film's levels against the substrate's, from where a common vacuum level puts them.", "standard_errors": "Rough allowances for tied endings, a field in a slab, charge in r²SCAN's bands or a semimetal's gap on the k-mesh. They aren't statistical, and leave out the method's own error."}, "search": ["the learned potential PET-MAD, with D3's dispersion, relaxed 32 placings of 2 pairs of endings, and has a work of separation of 0.90 J/m² for this one", "KNdS₂ ends, before relaxing and in one cell of its face, in KNdS, S at 0.3 Å", "Gd₂BiO₂ ends, before relaxing and in one cell of its face, in Gd, O₂ at 1.1 Å, Gd at 2.3 Å", "the potential has no spin, and was given La in place of Nd and Y in place of Gd"], "other_endings": ["in the same DFT with Gd₂BiO₂ ending in Bi, Gd at 2.3 Å, which ranks 0.36 J/m² behind: electron barrier 1.58 eV, hole barrier 1.50 eV, dipole +1.16 eV and work of separation 0.50 J/m², with a bare work function of 5.05 eV for Gd₂BiO₂ and Bi–S nearest across (its joined cell's furthest atom, of S, moved 0.53 Å)"], "bonding": "shortest distance across 2.91 Å (Gd–S, the film's atom first); contacts within 1.17 times their covalent radii and 0.7 Å of both atoms' shortest: Gd–S 11.0 per nm² at 2.91–3.48 Å, Gd–K 2.7 per nm² at 3.47 Å, Gd–Nd 2.7 per nm² at 3.58–3.59 Å", "structure": {"cell_A": [[8.344, 0.0, 0.0], [0.0, 8.737, 0.0], [0.0, 0.0, 43.2]], "symbols": "S K Nd S S K Nd S S K Nd S S K Nd S S K Nd S S K Nd S S K Nd S S K Nd S S K Nd S S K Nd S S K Nd S S K Nd S Bi Gd O O Gd Bi Gd O O Gd Bi Gd O O Gd Bi Gd O O Gd Bi Gd O O Gd Bi Gd O O Gd Bi Gd O O Gd Bi Gd O O Gd Bi Gd O O Gd Bi Gd O O Gd", "substrate_atoms": 48, "positions_from_the_learned_potential_A": [[0.0, 1.05, 6.79], [2.09, 7.38, 6.85], [2.09, 2.89, 7.05], [0.0, 4.92, 7.09], [2.09, 3.07, 9.86], [8.34, 0.68, 9.97], [8.34, 5.09, 9.96], [2.08, 7.04, 10.12], [0.0, 5.18, 12.89], [2.09, 2.76, 13.05], [2.09, 7.13, 13.05], [0.0, 0.34, 13.21], [2.09, 7.17, 15.91], [0.0, 4.75, 16.06], [0.0, 0.38, 16.06], [2.09, 2.33, 16.22], [8.31, 0.45, 19.04], [2.09, 6.81, 19.03], [2.09, 2.44, 19.13], [8.34, 4.44, 19.28], [2.12, 2.44, 22.21], [0.14, 8.73, 21.98], [8.32, 4.45, 22.09], [2.16, 6.55, 22.87], [4.17, 1.05, 6.79], [6.26, 7.38, 6.85], [6.26, 2.89, 7.05], [4.17, 4.92, 7.09], [6.26, 3.07, 9.86], [4.17, 0.68, 9.97], [4.17, 5.09, 9.96], [6.25, 7.04, 10.12], [4.17, 5.18, 12.89], [6.26, 2.76, 13.05], [6.26, 7.13, 13.05], [4.17, 0.34, 13.21], [6.26, 7.17, 15.91], [4.17, 4.75, 16.06], [4.17, 0.38, 16.06], [6.26, 2.33, 16.22], [4.19, 0.46, 19.04], [6.26, 6.8, 19.0], [6.27, 2.45, 19.06], [4.18, 4.43, 19.27], [6.29, 2.44, 22.81], [4.28, 0.2, 22.0], [4.15, 4.56, 22.07], [6.27, 6.41, 23.2], [4.8, 1.51, 36.41], [5.63, 4.12, 33.95], [6.47, 2.37, 32.84], [3.96, 3.24, 32.78], [4.79, 1.5, 31.71], [5.63, 4.12, 29.49], [6.47, 6.78, 27.41], [3.97, 3.23, 26.18], [6.46, 2.36, 26.24], [5.71, 4.13, 25.22], [6.47, 6.75, 36.41], [7.3, 0.62, 33.95], [8.13, 7.61, 32.84], [5.63, 8.49, 32.78], [6.46, 6.74, 31.71], [7.3, 0.63, 29.49], [8.17, 3.24, 27.42], [5.59, 8.48, 26.15], [8.13, 7.69, 26.11], [7.22, 0.69, 25.16], [1.46, 8.5, 36.41], [2.29, 2.37, 33.95], [3.13, 0.62, 32.84], [0.62, 1.5, 32.78], [1.46, 8.49, 31.71], [2.3, 2.38, 29.49], [3.14, 4.96, 27.43], [0.61, 1.54, 26.09], [3.11, 0.6, 25.93], [2.29, 2.45, 25.06], [3.13, 5.0, 36.41], [3.96, 7.61, 33.95], [4.8, 5.86, 32.84], [2.29, 6.74, 32.78], [3.13, 4.99, 31.71], [3.97, 7.62, 29.49], [4.73, 1.47, 27.34], [2.31, 6.74, 26.29], [4.8, 5.84, 26.24], [3.95, 7.46, 25.13], [8.14, 3.25, 36.41], [0.62, 5.86, 33.95], [1.46, 4.12, 32.84], [7.3, 4.99, 32.78], [8.13, 3.24, 31.71], [0.63, 5.87, 29.49], [1.47, 8.55, 27.31], [7.33, 5.01, 26.31], [1.48, 4.13, 26.19], [0.64, 5.9, 25.23]], "relaxed_positions_A": [[0.0, 1.05, 6.79], [2.09, 7.38, 6.85], [2.09, 2.89, 7.05], [0.0, 4.92, 7.09], [2.09, 3.07, 9.86], [8.34, 0.68, 9.97], [8.34, 5.09, 9.96], [2.08, 7.04, 10.12], [0.0, 5.18, 12.89], [2.09, 2.76, 13.05], [2.09, 7.13, 13.05], [0.0, 0.34, 13.21], [2.09, 7.17, 15.91], [0.0, 4.75, 16.06], [0.0, 0.38, 16.06], [2.09, 2.33, 16.22], [8.32, 0.4, 18.93], [2.09, 6.74, 19.03], [2.08, 2.39, 19.11], [8.35, 4.33, 19.2], [2.07, 2.38, 22.07], [0.08, 8.7, 21.86], [8.23, 4.3, 21.97], [2.12, 6.44, 22.65], [4.17, 1.05, 6.79], [6.26, 7.38, 6.85], [6.26, 2.89, 7.05], [4.17, 4.92, 7.09], [6.26, 3.07, 9.86], [4.17, 0.68, 9.97], [4.17, 5.09, 9.96], [6.25, 7.04, 10.12], [4.17, 5.18, 12.89], [6.26, 2.76, 13.05], [6.26, 7.13, 13.05], [4.17, 0.34, 13.21], [6.26, 7.17, 15.91], [4.17, 4.75, 16.06], [4.17, 0.38, 16.06], [6.26, 2.33, 16.22], [4.19, 0.4, 18.93], [6.25, 6.74, 18.98], [6.25, 2.37, 19.04], [4.18, 4.32, 19.21], [6.21, 2.42, 22.49], [4.19, 0.14, 21.87], [4.05, 4.49, 21.94], [6.25, 6.26, 23.02], [4.82, 1.49, 36.43], [5.65, 4.1, 33.97], [6.49, 2.36, 32.86], [3.98, 3.23, 32.81], [4.81, 1.48, 31.74], [5.65, 4.11, 29.51], [6.51, 6.78, 27.36], [3.99, 3.22, 26.17], [6.47, 2.33, 26.19], [5.71, 4.1, 25.1], [6.49, 6.74, 36.43], [7.32, 0.61, 33.97], [8.15, 7.6, 32.86], [5.65, 8.47, 32.81], [6.48, 6.73, 31.74], [7.32, 0.62, 29.51], [8.17, 3.22, 27.41], [5.62, 8.47, 26.07], [8.15, 7.67, 26.01], [7.26, 0.71, 25.04], [1.48, 8.48, 36.43], [2.31, 2.36, 33.97], [3.15, 0.61, 32.86], [0.64, 1.48, 32.81], [1.48, 8.47, 31.74], [2.32, 2.36, 29.51], [3.17, 4.96, 27.43], [0.63, 1.52, 26.08], [3.13, 0.59, 25.86], [2.3, 2.48, 24.97], [3.15, 4.99, 36.43], [3.98, 7.6, 33.97], [4.82, 5.85, 32.86], [2.31, 6.73, 32.81], [3.14, 4.98, 31.74], [3.99, 7.61, 29.51], [4.74, 1.44, 27.31], [2.33, 6.71, 26.22], [4.83, 5.84, 26.18], [3.97, 7.43, 25.01], [8.16, 3.24, 36.43], [0.64, 5.85, 33.97], [1.48, 4.1, 32.86], [7.32, 4.98, 32.81], [8.15, 3.23, 31.74], [0.65, 5.86, 29.51], [1.49, 8.52, 27.27], [7.34, 4.99, 26.28], [1.5, 4.12, 26.2], [0.65, 5.83, 25.11]], "largest_force_eV_per_A": 0.044}, "notes_on_the_results": {"warnings": ["The Fermi level has reached r²SCAN's own conduction band, whose carriers hold it back, so the barriers are less sure. The edges are read just behind the relaxed atoms."]}, "run_times": ["structure search with the learned potential PET-MAD and D3 (98 atoms): 146 s on 16 vCPUs (AMD EPYC).", "r²SCAN+rVV10 potentials and edges of a bulk crystal in our DFT code (4 atoms): 8 s on 16 vCPUs (Intel Xeon).", "HSE06 band edges of a bulk crystal in our DFT code (4 atoms): 13 s on 16 vCPUs (AMD EPYC).", "r²SCAN+rVV10 relaxation of a slab in our DFT code, 4 runs (50 to 98 atoms): 169 to 1,637 s each on 16 vCPUs (AMD EPYC, Intel Xeon).", "r²SCAN+rVV10 single point of a slab in our DFT code, 4 runs (50 to 98 atoms): 136 to 991 s each on 16 vCPUs (AMD EPYC, Intel Xeon).", "r²SCAN+rVV10 relaxation of a slab in our DFT code (48 atoms): 49 s on 16 vCPUs (AMD EPYC).", "r²SCAN+rVV10 single point of a slab in our DFT code (48 atoms): 41 s on 16 vCPUs (AMD EPYC)."]}